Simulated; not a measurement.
{"formula": "Au2Zn", "space_group": "Cmcm", "property": "plasma frequency and Fermi velocity", "method": {"name": "r²SCAN", "program": "The DFT code and BoltzTraP2 26.3.1", "known_error": "In our tests on 28 metals, its plasma frequencies missed the measured ones by 13% in the median and were mostly too high, most of all in the magnets Fe and FeSn, at 1.7 and 2.6 times the measured."}, "notes": ["BoltzTraP2 interpolated the bands from 6164 irreducible k-points. The sums over the Fermi surface are at 300 K, without spin–orbit coupling. The plasma frequency is Drude's, unscreened. All electrons are taken to have one mean free path λ, which isn't calculated. Correlations that make electrons heavier are left out."], "caution": "The crystal's structure or ground state is in some doubt; see the notes after the results.", "values": {"plasma_frequency_eV": 7.49, "rms_fermi_velocity_1e5_m_per_s": 12.5, "resistivity_times_mean_free_path_1e-16_ohm_m2": 11.2, "lowest_plasma_frequency_eV": 6.84, "highest_plasma_frequency_eV": 7.93, "resistivity_times_mean_free_path_along_best_axis_1e-16_ohm_m2": 10.1, "resistivity_times_mean_free_path_along_worst_axis_1e-16_ohm_m2": 13.5}, "structure": {"cell": {"a": 3.742, "b": 12.501, "c": 4.189}, "sites": [["Au", "4c", 0, 0.0751, 0.25], ["Au", "4c", 0, 0.7601, 0.25], ["Zn", "4c", 0, 0.4134, 0.25]], "relaxed_in": "r²SCAN", "starting_structure": "a guess, made by putting other elements into another crystal's structure, and relaxing or resizing it with learned potentials"}, "ground_state": {"method": "r²SCAN", "program": "dft", "energy_above_hull_meV_per_atom": 11, "magnetic_order": "none"}, "notes_on_the_results": {"notes": ["The plasma frequency is 7.93 eV along a, 7.67 along c and 6.84 along b, with a root mean square of 7.49. On their own k-mesh, these sums have 0.22 states per eV and atom at the Fermi level.", "The resistivity times λ is 10.1 × 10⁻¹⁶ Ω m² along a, 10.6 along c and 13.5 along b, with a harmonic mean of 11.2.", "The remaining notes are on the crystal's structure and ground state.", "Another structure of this formula, one built by analogy with a form of MgAu₂, in space group Immm, lies 6 meV per atom below the crystal."]}, "run_times": {"this_property": ["r²SCAN single point with band energies (6 atoms, 480 k-points, bands at 135 k-points): 16 s on 4 vCPUs (Intel Xeon).", "r²SCAN single point with band energies, 12 runs (6 atoms, 480 k-points): from 8 s (bands at 342 k-points) to 34 s (bands at 1,541 k-points) on 16 vCPUs (Intel Xeon), summing to 3.4 min.", "BoltzTraP2, band interpolation and Boltzmann transport, 4 runs (6 atoms, 4 bands): from 6 s (135 irreducible k-points) to 30 s (2,380 irreducible k-points) on 4 vCPUs (AMD EPYC), summing to 53 s.", "BoltzTraP2, band interpolation and Boltzmann transport (6 atoms, 4 bands, 6,164 irreducible k-points): 1.9 min on 32 vCPUs (Intel Xeon).", "Together these used 2.0 vCPU-hours."]}}